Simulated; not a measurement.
{"formula": "Ba5Pt2AlO11", "space_group": "Pnma", "property": "band gap", "method": {"name": "HSE06, without phonons or spin–orbit coupling", "program": "dft", "known_error": "We have no test on such magnets, and in our tests on 44 magnetic insulators of 3d metals HSE06 missed the measured gap by 0.7 eV on average."}, "notes": ["HSE06 with spin–orbit coupling isn't set up here for magnets.", "Spin–orbit coupling, which is left out, may change this gap.", "The remaining notes are on the crystal's structure and ground state.", "Without a U, r²SCAN can turn an insulating oxide or halide with moments into a metal.", "r²SCAN can give a metal moments that are too large, or that the real one lacks, and can choose the wrong order."], "caution": "Some of these results are doubtful; see the notes after them.", "structure": {"cell": {"a": 18.922, "b": 5.764, "c": 11.131}, "sites": [["Ba", "4c", 0.0281, 0.25, 0.1034], ["Ba", "4c", 0.0693, 0.25, 0.4748], ["Ba", "4c", 0.2471, 0.25, 0.8806], ["Ba", "4c", 0.326, 0.25, 0.5524], ["Ba", "4c", 0.3621, 0.25, 0.1957], ["Pt", "4c", 0.067, 0.25, 0.7952], ["Pt", "4c", 0.4323, 0.25, 0.7979], ["Al", "4c", 0.1906, 0.25, 0.2458], ["O", "4c", 0.1512, 0.25, 0.6904], ["O", "4c", 0.2302, 0.25, 0.1048], ["O", "4c", 0.251, 0.25, 0.3626], ["O", "4c", 0.4056, 0.25, 0.9702], ["O", "4c", 0.4701, 0.25, 0.6239], ["O", "8d", 0.0123, 0.0231, 0.6827], ["O", "8d", 0.102, 0.0143, 0.9057], ["O", "8d", 0.1386, 0.5012, 0.2587]], "relaxed_in": "r²SCAN", "starting_structure": "a guess, made by putting other elements into another crystal's structure, and relaxing or resizing it with learned potentials"}, "values": {"band_gap_eV": 0.78, "gap_type": "direct", "valence_top_at": "Γ", "conduction_bottom_at": "Γ", "least_direct_gap_eV": 0.78, "band_gap_with_spin_orbit_eV": null, "sizes_of_the_largest_moments_within_atomic_spheres_μB": {"Pt": 0.32, "O": 0.2}}, "ground_state": {"method": "r²SCAN", "program": "dft", "energy_above_hull_meV_per_atom": 0, "band_gap_eV": 0.0, "band_gap_with_spin_orbit_eV": 0.0, "magnetic_order": "ferromagnetic", "kind_of_order_is_decided_in_this_method": false}, "notes_on_the_results": {"notes": ["Both edges belong to the minority spin.", "HSE06 can hold up moments and open a false gap in a compound of a 4d or 5d metal that is really a metal, as many ruthenates and molybdates are.", "The structure was relaxed as a metal's, since r²SCAN leaves it no gap.", "The remaining notes are on the crystal's structure and ground state.", "The magnetic order is undecided, since the lowest states are too close to rank with confidence.", "The ground state's Fermi level lies about 0.1 eV below a gap of about 2.4 eV, with 4 holes between them for every 76 atoms.", "Spin–orbit coupling takes the ground state's largest spin moment from 0.24 to 0.07 μB."]}, "run_times": {"this_property": ["HSE06 single point with band energies, 2 runs (76 atoms, 4 k-points, spin-polarised): 2.3 min (bands at 3 k-points) and 3.5 min (bands at 5 k-points) on 32 vCPUs (Intel Xeon).", "PBEsol+U single point (76 atoms, 4 k-points, spin-polarised): 67 s on 4 vCPUs (Intel Xeon).", "HSE06 single point (76 atoms, 4 k-points, spin-polarised): 2.0 min on 32 vCPUs (Intel Xeon).", "Together these used 4.2 vCPU-hours."]}}